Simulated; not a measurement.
{"series": "Competing phases: perovskite SrTiO₃ with 3 M for Sr and 3 Al for Ti in 8 formula units, with its cations in a quasi-random order, stress-free", "what_changes": "M", "about": "These values are gathered from the members' own records, and the series may have further members that aren't given here. A pair of members is compared in the methods that have both. The methods disagree on it if two put it in opposite orders, each by more than any stated margin, and it's otherwise too close to tell if one is within that margin. Signs are counted likewise. A percentage is null where the mean size is within the margin. Agreement between methods doesn't show that they're right.", "quantities": [{"quantity": "its energy over the compounds into which it could split, in meV per formula unit", "methods_and_checks": ["DFT in VASP at 0 K, in small ordered cells, from structures that the learned potential PET-MAD proposed. Each functional has its own relaxations, but for HSE06, which is on the r²SCAN+rVV10 structures. For such cells it has no check against measurements. A doped cell is one arrangement in one shape of cell, either of which can decide the sign of a change."], "members": [{"member": "La", "note": "As the cell repeats, its added La and Al atoms form endless sheets of sites under 4 Å apart.", "r²SCAN+rVV10": 46.5, "PBEsol": 34.0, "LDA": 29.0, "HSE06": 44.5}, {"member": "Nd", "note": "As the cell repeats, its added Nd and Al atoms form endless sheets of sites under 4 Å apart. ", "r²SCAN+rVV10": 79.8, "PBEsol": 65.2, "LDA": 58.7, "HSE06": 87.7}, {"member": "Y", "note": "As the cell repeats, its added Y and Al atoms form endless sheets of sites under 4 Å apart.", "r²SCAN+rVV10": 189.2, "PBEsol": 171.9, "LDA": 163.3, "HSE06": 201.2}], "agreement": {"margin": 1.5, "all methods": {"on_each_member's_sign": {"agree": 3, "disagree": 0}, "on_each_pair's_order": {"agree": 3, "disagree": 0}}, "PBEsol against r²SCAN+rVV10": {"on_each_member's_sign": {"agree": 3, "disagree": 0}, "on_each_pair's_order": {"agree": 3, "disagree": 0}, "mean_difference": -14.8, "mean_absolute_difference_as_percent_of_the_mean_size": 14.1, "mean_absolute_difference_in_changes_between_members_as_percent_of_their_mean_size": 3.4}, "LDA against r²SCAN+rVV10": {"on_each_member's_sign": {"agree": 3, "disagree": 0}, "on_each_pair's_order": {"agree": 3, "disagree": 0}, "mean_difference": -21.5, "mean_absolute_difference_as_percent_of_the_mean_size": 20.4, "mean_absolute_difference_in_changes_between_members_as_percent_of_their_mean_size": 5.9}, "HSE06 against r²SCAN+rVV10": {"on_each_member's_sign": {"agree": 3, "disagree": 0}, "on_each_pair's_order": {"agree": 3, "disagree": 0}, "mean_difference": 5.97, "mean_absolute_difference_as_percent_of_the_mean_size": 6.9, "mean_absolute_difference_in_changes_between_members_as_percent_of_their_mean_size": 9.8}}}]}